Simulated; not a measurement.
{"formula": "Y8Ge5Te", "space_group": "I-4", "property": "magnetic ground state among collinear orders", "method": {"name": "r²SCAN", "program": "dft", "known_error": "On metals with no moment on V to Ni or in an f shell in our tests, it told rightly whether a magnet has a net moment or is an antiferromagnet in 4 of 7, gave moments to 7 of 18 that have no magnetic order, and made weak magnets' moments several times too large. Its competing phases and elements may have used any of our builds. Put on one zero, their energies agreed within 0.13 meV per atom in nine of ten, but about one magnetic run in fifty ended in another state."}, "notes": ["The moments are spins alone, and a site's is that within a sphere whose radius is about 0.4 of its atom's shortest bond.", "A label such as Y1 counts that element's sites, in the structure's order.", "The values with spin–orbit coupling rest on a further run, with no atom moved and the spins started along c. All the others leave it out.", "The polarisation is averaged over about 0.1 eV."], "caution": "Some of these results are doubtful; see the notes after them.", "values": {"magnetic_order": "ferromagnetic", "kind_of_order_is_decided_in_this_method": true, "net_moment_μB_per_formula_unit": 1.96, "magnetisation_T": 0.065, "site_moments_μB": {"Y1": 0.08, "Y2": 0.14, "Ge1": -0.04, "Ge2": -0.04}, "spin_polarisation_at_fermi_level_percent": 71, "with_spin_orbit": {"net_spin_moment_μB_per_formula_unit": 1.97}, "without_it_on_the_same_k_points": {"net_spin_moment_μB_per_formula_unit": 1.95}, "list_of_orders": [{"order": "parallel spins", "energy_meV_per_magnetic_atom": 0}, {"order": "no moments", "energy_meV_per_magnetic_atom": 2.4}]}, "structure": {"cell": {"a": 8.944, "c": 8.825}, "sites": [["Y", "8g", 0.0666, 0.3108, 0.9353], ["Y", "8g", 0.0698, 0.1704, 0.3133], ["Ge", "2a", 0, 0, 0], ["Ge", "8g", 0.1319, 0.2507, 0.6233], ["Te", "2c", 0, 0.5, 0.25]], "relaxed_in": "r²SCAN", "starting_structure": "a guess, made by putting other elements into a known structure and scaling its cell"}, "ground_state": {"method": "r²SCAN", "program": "dft", "energy_above_hull_meV_per_atom": 49}, "notes_on_the_results": {"notes": ["By their coarse meshes of k-points, the list's energies can be several meV off.", "The pairs that Te bridges at over 140° are Y–Te–Y at 6.03 Å (159°). DFT often gives a metal weak moments that the real one lacks, so this one's may not be real.", "This is the lowest state found from eight collinear starts. The list's distances and energies, per Y, are from rougher runs with fewer k-points, on the structure relaxed from parallel spins. With the full k-points, and relaxed only where that promised a gain, the best other state lies 5.1 meV per Y higher."]}}